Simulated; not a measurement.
{"title": "Cl dissolved in β-Ta, between its sites and at its vacancies", "series": ["Cl in elemental metals, at vacancies", "Cl in elemental metals, between the sites", "Light impurities in β-Ta, at vacancies", "Light impurities in β-Ta, between the sites"], "method": "Plane-wave PAW DFT in VASP 6.6.1, in a neutral periodic cell of the ideal crystal, of fixed size, with no spin–orbit coupling. The supercells have no spin, though PBEsol tested the guest's main structures for a moment. The learned potentials PET-OMat-S 1.0 and PET-MAD-S 1.6 proposed structures and shaped the optimiser's steps, and give none of the values. r²SCAN relaxed them with quicker settings: a coarse 2×2×2 k-mesh, a smearing of 0.2 eV, a cutoff of 400 eV, and softer PAW datasets, some with fewer semicore shells. Those also gave the guest's force constants, by central differences with the host held still. Its final energies are single points at 500 eV, with the recommended or harder datasets, on a 4×4×4 mesh in the coarse mesh's density (Harris's energy), extrapolated from a smearing of 0.1 eV to none. For those each structure was given any symmetry that it had within 0.1 Å, and stretched to those datasets' lattice, which was relaxed at 800 eV. r²SCAN+rVV10, PBEsol and RPBE gave single points at those structures on the coarse mesh, stretched to each one's own lattice (for r²SCAN+rVV10 only to first order, by the pressure), and take r²SCAN's correction for the mesh and its force constants. Each relaxed its own gases and elements.", "search": "Each potential relaxed the guest from starts all over the crystal and within 2.8 Å of each vacancy, and shook the lowest forms. r²SCAN screened the unlike low ones by single points, and relaxed the likeliest. A lower form can be missed, and the guest meets no other defect or guest. Twenty random cases were searched again, harder and from another seed but with the same potentials. They gave no lower interstitial, and one trap that was 0.04 eV lower. ", "definitions": "A solution energy is that of putting one guest atom in the crystal, in the lowest form found, and is positive where that costs energy. It's static unless it has the zero-point energies, of the guest and the gas alone. At a vacancy the guest may take the empty site or lie beside it, and the removed atom joins the host. A binding energy is that gained when an interstitial guest meets a vacancy that is already there. A solubility is the guests per host atom in equilibrium with 1 bar of each named gas, for an ideal gas and guests that don't meet. Above about −2 it only says how far the guest's activity must fall for the solution to be dilute, and any compound that the guest forms with the host would cap it. Values at a temperature count the guest's own harmonic vibrations and its equivalent places, but not the host's vibrations, expansion, melting or changes of phase, which can be worth a decade or two. A relaxation volume is the defect's swelling of the crystal at a fixed shape: the rise in the cell's pressure times its volume, over the bulk modulus for an even scaling of the perfect crystal. A free crystal's can differ much where the crystal is anisotropic or its atoms shift under pressure, and a small one even in sign. The strain energy is roughly what the even swelling would release, and hasn't been taken off.", "known_errors": "We found no sound measurement for this sort of guest and host, so these values are unchecked. In tests, a still finer mesh moved solution and binding energies by up to 0.07 eV (6%) in eight cases, harder datasets at 600 eV by up to 0.04 eV (1%) in six, and a self-consistent density moved five solution energies by up to 0.03 eV (1%). Seventeen metals' vacancies were within 3% of a second program's. The fine mesh's own correction can be 0.6 eV (20 to 60%), so the other methods, which borrow it, aren't wholly independent. The cell's size wasn't tested. Relaxation volumes come from the coarse mesh, and were up to 12% off for five interstitials, and probably about 20% for copper's vacancy, though one doubtful test gave 50%.", "host": {"name": "β-Ta", "structure": "σ type (the β phase)", "space_group": "P4_2/mnm (136)", "r²SCAN lattice constants, Å": [10.221, 10.221, 5.308], "r²SCAN bulk modulus, under a uniform stretch with no relaxation, GPa": 206, "supercell": "120 sites, about 14 Å or more from their images"}, "forms": {"as an interstitial": {"solution energy, eV": {"from Cl₂ gas": {"static": {"r²SCAN": 1.58, "r²SCAN+rVV10": 1.4, "PBEsol": 1.41, "RPBE": 2.15}, "with zero-point energies": {"r²SCAN": 1.62, "r²SCAN+rVV10": 1.44, "PBEsol": 1.45, "RPBE": 2.19}}, "from HCl, leaving H₂": {"static": {"r²SCAN": 2.56, "r²SCAN+rVV10": 2.37, "PBEsol": 2.34, "RPBE": 3.06}, "with zero-point energies": {"r²SCAN": 2.57, "r²SCAN+rVV10": 2.38, "PBEsol": 2.35, "RPBE": 3.07}}}, "agreement": "r²SCAN, r²SCAN+rVV10, PBEsol and RPBE put the static solution energy from Cl₂ gas from 1.40 to 2.15 eV, a spread of 47% of r²SCAN's value.", "log₁₀ of the solubility in this form": {"under Cl₂": {"100 °C": {"r²SCAN": -27.1, "r²SCAN+rVV10": -24.7, "PBEsol": -24.7, "RPBE": -34.7}, "400 °C": {"r²SCAN": -17.3, "r²SCAN+rVV10": -16.0, "PBEsol": -16.0, "RPBE": -21.5}, "800 °C": {"r²SCAN": -12.7, "r²SCAN+rVV10": -11.9, "PBEsol": -11.9, "RPBE": -15.3}}, "under HCl and H₂": {"100 °C": {"r²SCAN": -40.4, "r²SCAN+rVV10": -37.9, "PBEsol": -37.5, "RPBE": -47.1}, "400 °C": {"r²SCAN": -24.9, "r²SCAN+rVV10": -23.5, "PBEsol": -23.3, "RPBE": -28.6}, "800 °C": {"r²SCAN": -17.6, "r²SCAN+rVV10": -16.7, "PBEsol": -16.6, "RPBE": -19.9}}}, "r²SCAN's lowest form": {"form": "The guest lies 1.64 Å from the nearest site, which is one of Ta.", "guest's nearest atoms' distances, Å": {"Ta": [2.25, 2.26, 2.53, 2.53, 2.57, 2.57, 2.58]}, "guest's Bader charge, e": -1.22, "guest's Bader volume, Å³": 14.7, "quanta of the guest's vibrations, meV": [26, 27, 62], "relaxation volume, Å³": 15.7, "strain energy of the fixed cell, eV": 0.07, "atoms around the guest (x y z from it, Å)": "Ta 1.44 -1.44 0.95; Ta -1.46 1.46 -0.93; Ta -0.47 -1.52 -1.97; Ta 1.52 0.47 -1.97; Ta -1.57 -1.88 0.76; Ta 1.88 1.57 0.76; Ta -1.17 1.17 1.98; Ta 2.21 -2.21 -1.94"}, "other low forms": [{"static energy over that form, eV": {"r²SCAN": 0.05, "r²SCAN+rVV10": 0.07, "PBEsol": 0.06, "RPBE": 0.01}, "in r²SCAN": {"form": "The guest lies 1.62 Å from the nearest site, which is one of Ta.", "guest's nearest atoms' distances, Å": {"Ta": [2.29, 2.3, 2.3, 2.41, 2.47]}, "guest's Bader charge, e": -1.16, "guest's Bader volume, Å³": 14.9, "quanta of the guest's vibrations, meV": [37, 38, 54], "relaxation volume, Å³": 16.9, "strain energy of the fixed cell, eV": 0.08, "atoms around the guest (x y z from it, Å)": "Ta 1.44 -1.44 1.03; Ta -2.17 -0.25 -0.72; Ta 0.25 2.17 -0.72; Ta -0.82 0.82 2.11; Ta 1.13 -1.13 -1.88; Ta 1.88 1.52 2.09; Ta -1.52 -1.88 2.09; Ta -1.21 -3.00 -0.60; Ta 3.00 1.21 -0.60"}}]}, "at a vacancy": {"site": "Ta has 5 kinds of site, and its lowest vacancy found is on the Wyckoff site 8i alone, and on the site 2a with the guest, so the binding energy includes that move.", "lone vacancy's formation energy, eV": {"r²SCAN": 3.2, "r²SCAN+rVV10": 3.3, "PBEsol": 3.07, "RPBE": 2.98}, "solution energy, with the making of the vacancy, eV": {"from Cl₂ gas": {"static": {"r²SCAN": 1.42, "r²SCAN+rVV10": 1.25, "PBEsol": 1.17, "RPBE": 1.87}, "with zero-point energies": {"r²SCAN": 1.43, "r²SCAN+rVV10": 1.27, "PBEsol": 1.19, "RPBE": 1.88}}, "from HCl, leaving H₂": {"static": {"r²SCAN": 2.39, "r²SCAN+rVV10": 2.22, "PBEsol": 2.11, "RPBE": 2.78}, "with zero-point energies": {"r²SCAN": 2.38, "r²SCAN+rVV10": 2.21, "PBEsol": 2.09, "RPBE": 2.76}}}, "binding energy, eV": {"static": {"r²SCAN": 3.37, "r²SCAN+rVV10": 3.45, "PBEsol": 3.31, "RPBE": 3.26}, "with zero-point energies": {"r²SCAN": 3.39, "r²SCAN+rVV10": 3.47, "PBEsol": 3.33, "RPBE": 3.28}}, "agreement": "r²SCAN, r²SCAN+rVV10, PBEsol and RPBE put the static binding energy from 3.26 to 3.45 eV, a spread of 6% of r²SCAN's value.", "log₁₀ of the vacancies per host atom that would trap half of the guests": {"100 °C": {"r²SCAN": -46.0, "r²SCAN+rVV10": -47.1, "PBEsol": -45.3, "RPBE": -44.5}, "400 °C": {"r²SCAN": -25.7, "r²SCAN+rVV10": -26.3, "PBEsol": -25.3, "RPBE": -24.8}, "800 °C": {"r²SCAN": -16.3, "r²SCAN+rVV10": -16.6, "PBEsol": -16.0, "RPBE": -15.7}}, "log₁₀ of the solubility in this form, with vacancies in equilibrium": {"under Cl₂": {"100 °C": {"r²SCAN": -24.5, "r²SCAN+rVV10": -22.3, "PBEsol": -21.2, "RPBE": -30.6}, "400 °C": {"r²SCAN": -15.8, "r²SCAN+rVV10": -14.6, "PBEsol": -14.0, "RPBE": -19.2}, "800 °C": {"r²SCAN": -11.7, "r²SCAN+rVV10": -11.0, "PBEsol": -10.6, "RPBE": -13.8}}, "under HCl and H₂": {"100 °C": {"r²SCAN": -37.8, "r²SCAN+rVV10": -35.5, "PBEsol": -34.0, "RPBE": -43.1}, "400 °C": {"r²SCAN": -23.4, "r²SCAN+rVV10": -22.1, "PBEsol": -21.3, "RPBE": -26.3}, "800 °C": {"r²SCAN": -16.6, "r²SCAN+rVV10": -15.8, "PBEsol": -15.3, "RPBE": -18.4}}}, "in r²SCAN": {"form": "The guest lies 0.8 Å from the nearest site, which is one of Ta. Site with no atom of its own within 0.7 Å: Ta (0.8 Å from the guest).", "guest's nearest atoms' distances, Å": {"Ta": [2.55, 2.55, 2.77, 2.77, 2.77, 2.77, 2.82, 2.82]}, "guest's Bader charge, e": -1.0, "guest's Bader volume, Å³": 17.2, "quanta of the guest's vibrations, meV": [18, 21, 30], "relaxation volume, Å³": -1.6, "strain energy of the fixed cell, eV": 0.0, "atoms around the guest (x y z from it, Å)": "Ta 1.10 -1.10 2.02; Ta -1.10 1.10 2.02; Ta -0.63 2.56 -0.84; Ta -2.56 0.63 -0.84; Ta 2.56 -0.63 -0.84; Ta 0.63 -2.56 -0.84; Ta 1.96 1.96 0.50; Ta -1.96 -1.96 0.50"}}}, "run_times": ["a perfect crystal, relaxed in r²SCAN in VASP, 3 runs (1 to 30 atoms): 60 to 4,807 s each on 32 vCPUs (AMD EPYC).", "a perfect crystal, relaxed in PBEsol in VASP, 2 runs (1 to 30 atoms): 65 to 2,966 s each on 32 vCPUs (AMD EPYC, Intel Xeon).", "a perfect crystal, relaxed in RPBE in VASP, 2 runs (1 to 30 atoms): 53 to 4,966 s each on 32 vCPUs (AMD EPYC, Intel Xeon).", "a perfect crystal, relaxed in r²SCAN+rVV10 in VASP, 2 runs (1 to 30 atoms): 73 to 3,848 s each on 32 vCPUs (AMD EPYC).", "a reference gas, relaxed in r²SCAN in VASP, with its vibrations, 3 runs (2 atoms): 197 to 272 s each on 16 vCPUs (AMD EPYC).", "a reference gas, relaxed in PBEsol in VASP, with its vibrations, 3 runs (2 atoms): 118 to 195 s each on 16 vCPUs (AMD EPYC).", "a reference gas, relaxed in RPBE in VASP, with its vibrations, 3 runs (2 atoms): 90 to 118 s each on 16 vCPUs (AMD EPYC).", "a reference gas, relaxed in r²SCAN+rVV10 in VASP, with its vibrations, 3 runs (2 atoms): 550 to 918 s each on 16 vCPUs (AMD EPYC).", "single points in r²SCAN and r²SCAN+rVV10 in VASP, with Bader charges by critic2, and r²SCAN's levels on the fine mesh, 9 runs (119 to 121 atoms): 7,152 to 14,078 s each on 32 vCPUs (AMD EPYC, Intel Xeon).", "a PBEsol single point in VASP, on the coarse mesh, 9 runs (119 to 121 atoms): 1,336 to 1,932 s each on 16 vCPUs (AMD EPYC, Intel Xeon).", "a RPBE single point in VASP, on the coarse mesh, 9 runs (119 to 121 atoms): 1,374 to 2,291 s each on 16 vCPUs (AMD EPYC, Intel Xeon).", "a search for forms and paths with the learned potential PET-OMat-S 1.0, which only proposes structures (121 atoms): 1,100 s on 8 vCPUs (AMD EPYC).", "a search for forms and paths with the learned potential PET-MAD-S 1.6, which only proposes structures (121 atoms): 1,852 s on 8 vCPUs (AMD EPYC).", "the choice of the next runs, with any further paths from the learned potential PET-OMat-S 1.0, 7 runs: 2 s each on 4 vCPUs (AMD EPYC, Intel Xeon).", "a r²SCAN single point in VASP, to screen a proposed structure, 46 runs (119 to 121 atoms): 1,080 to 2,780 s each on 16 vCPUs (AMD EPYC, Intel Xeon).", "a r²SCAN relaxation in VASP, with the guest's force constants, 6 runs (120 to 121 atoms): 3,793 to 14,425 s each on 32 vCPUs (AMD EPYC, Intel Xeon).", "a r²SCAN search for a saddle in VASP, with the guest's force constants and a descent to its ends, 5 runs (121 atoms): 8,028 to 60,428 s each on 32 vCPUs (AMD EPYC, Intel Xeon).", "a r²SCAN search for a saddle in VASP, from an elastic band, with the guest's force constants and a descent to its ends (121 atoms): 18,485 s on 32 vCPUs (AMD EPYC).", "PBEsol single points in VASP, with and without spin, 3 runs (120 to 121 atoms): 2,674 to 5,343 s each on 16 vCPUs (AMD EPYC, Intel Xeon).", "a search for single sites' forms with the learned potential PET-MAD-S 1.6, which only proposes structures (119 atoms): 1,420 s on 4 vCPUs (AMD EPYC).", "a search for single sites' forms with the learned potential PET-OMat-S 1.0, which only proposes structures (119 atoms): 773 s on 4 vCPUs (AMD EPYC).", "a r²SCAN relaxation in VASP, 4 runs (119 atoms): 1,493 to 4,038 s each on 32 vCPUs (AMD EPYC, Intel Xeon).", "a search for the guest's forms at a vacancy with the learned potential PET-OMat-S 1.0, which only proposes structures (120 atoms): 566 s on 8 vCPUs (AMD EPYC).", "a search for the guest's forms at a vacancy with the learned potential PET-MAD-S 1.6, which only proposes structures (120 atoms): 641 s on 8 vCPUs (AMD EPYC)."]}